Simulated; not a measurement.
{"film": "amorphous In–Ga–Zn oxide (In:Ga:Zn = 1:3:6)", "defect": "one F in place of an O", "series": "F atoms in place of O in amorphous In–Ga–Zn oxide (In:Ga:Zn = 1:3:6), from site to site", "method": "Plane-wave PAW DFT in our DFT code, at the one k-point (¼, ¼, ¼) and at the film's own fixed lattice. r²SCAN found the structures, with the middle of a smooth cutoff at 330 eV in the searches and then at 540 eV. HSE06, DD-PBE0 and HISS are single points at those structures, at 510 eV. DD-PBE0 has 1/ε∞ = 0.288 of exact exchange, by the film's calculated ε∞, and HISS is a double range-separated hybrid. An even number of electrons was relaxed without spin, and then tested for a lower magnetic state in r²SCAN, but not in the hybrids. \"HSE06, relaxed\" is no single point, but has each structure converged again in HSE06. At each charge DFT relaxed starting structures about the site. Where a first round of those gave a form of the wanted sort, with an even number of electrons, a learned potential proposed more. The lowest form of that sort was taken, which needn't be the lowest in the cell. Where hops were searched, it then settled, step by step, into any lower minimum that it reaches with its charge kept, either over less than 0.2 eV or, if that minimum is no hop away, by a way no higher than its lowest hop. The film wasn't annealed about it. At +1 it's the ion F⁻ at the chosen O's site, or within 2.5 Å of it. At −1, r²SCAN searched for a form that traps two further electrons on metals, of which one lies within 4.2 Å of that site or of the ion. Where there is none, or the level (+1/−1) lies over the conduction edge, it's a shallow donor as far as this search shows, and any such trap is at most metastable. Its starts had the ion at or beside its site, so that form and level are for an ion that has had no time to diffuse away. Parting into a neutral vacancy and a distant ion is often lower, and is estimated apart, where both were calculated. That adds the vacancy's formation energy to that of the added ion that is its cell's lowest in r²SCAN, with no interaction or barrier. Charge 0 wasn't searched, since all three traps of one electron that we tested gave it to the band in a larger cell. A hop moves the defect by over 1.5 Å, or changes which anions are bonded to each other. It keeps its charge all the way, and in r²SCAN has a barrier back of at least 0.15 eV. Ways on which the charge leaves for a band weren't aimed at, and don't count. A move of under 2.5 Å counts only if the ion both loses a metal and gains one. Changing places with an O was hardly searched. A hop may only cross the void that it's in, and leaving that can take several times as much, so the lowest doesn't show how mobile it is. Its hops were aimed at places between the film's atoms. Most leave its own site vacant, though an O may move in. Those by way of a second vacancy, which may be far lower, weren't searched. A hop's barrier is r²SCAN's highest saddle over the start, with no zero-point energy or correction for images. Where it has several, those within 0.1 eV of that one were tested too, and some lower ones, as where its prefactor is large. Its rate adds the waiting time over any of them that lengthens the wait by a quarter or more in some method. An untested one may still be the slowest. A rate is along that one way, and counts no time in any minimum but the start. A hop's end may fall further. A single hop may be undone, so these aren't the activation energies of diffusion. Climbing-image nudged elastic bands (NEBs) ran towards the likeliest neighbouring minima. A saddle was sought at each hump, and any that converged was relaxed down both sides, until saddles, or NEBs with no hump, joined the two ends, or a few rounds had run. The lowest hops found are given, with each sort of end in turn. Rates are from harmonic transition-state theory with quantum modes and no thermal expansion, times Skodje and Truhlar's tunnelling factor for a parabolic barrier. A prefactor is one saddle's rate divided by exp(−barrier/kT), so it includes the zero-point energy, which the barrier leaves out. Every method's rate has r²SCAN's prefactor, in which any other mode within 15 cm⁻¹ of zero counts as 15. The modes are the whole cell's, at the lower cutoff. Structures and charges are r²SCAN's. A way that was still unjoined after a few rounds of NEBs was dropped, unless those put it under every joined hop, in which case more were run. In, Ga and Zn count as bonded to O, F or N within 2.65, 2.35 and 2.5 Å, and to Cl within 0.35 more. Two anions are bonded within 2.1 Å, or 2.3 with Cl. A metal's count of O leaves out an added O₂. Its bond to O is broken or made if it passes that length by 0.15 Å on both sides.", "film's_making": "The film is modelled by 8 cubic, periodic and stoichiometric cells of 154 atoms, with no surface and no hydrogen of their own. A learned potential cooled each from a melt, at 10 K/ps from 1,900 to 700 K, at no pressure. r²SCAN relaxed the cells to zero pressure, though a cube keeps a shear stress of about 1 GPa, and aged them: it put a vacancy (neutral, and +2) or a proton at each O, or a hydride beside each metal atom, relaxed, undid that and relaxed again, and kept any form that was over 0.04 eV lower with no O–O or metal–metal bond. A wider search can still find lower ones. A sputtered or ALD film isn't made so, and its structure may differ.", "known_errors": "At 14 sites of seven such defects in two compositions, r²SCAN's search was repeated with about twice the starts and paths. Two, of F and Cl in an O's place, found lower starts and hadn't ended. Of the others' 14 lowest barriers, eight stayed within 0.05 eV, and six fell, by 3 to 23%, so a lower hop is often missed. Converged again in cells four times as large, in r²SCAN at the lower cutoff, 13 barriers moved by 0.06 eV (root mean square; 4% of their mean), and one of them by about 20%. Another, which moves 26 atoms, didn't converge there. At the same structures, 94 r²SCAN barriers, none of them O₂'s, differed in VASP by 0.05 eV (root mean square; 4% of their mean), and the oxide ion's by 9%. Against the RPA at the same structures, 131 barriers of F, Cl, N₂ and the oxide ion differed by 8% in r²SCAN, 4% in HSE06, 5% in DD-PBE0 and 14% in HISS (root mean squares, over their mean of 1.3 eV). These defects' prefactors weren't tested, and nor was the harmonic approximation.", "lab_check": "We know of no measured barrier or rate that is surely this defect's, so these values are unchecked.", "cell": {"atoms": "In7 Ga21 Zn42 O84", "side_Å": 12.38, "film's_density_g/cm³": 5.44}, "site": "cell 2, site 80 (InGaZn2), an O that was chosen at random, apart from its cell's others", "charges": [{"charge": "+1", "start": {"it_is": "a fluoride ion", "its_anions": [{"atom": "F", "its_metals_(and_how_many_O_each_has)": "Zn at 2.06 Å (3 O), Zn at 2.14 Å (4 O), In at 2.25 Å (4 O)", "Bader_charge_e": -0.8}]}, "search": "36 relaxations at neighbouring places, 26 NEBs and 26 saddles, some of which may be the same", "hops": [{"hop": "F moves to another place", "its_move_Å": 4.51, "its_metals": {"kept": "none", "lost": "InZn2", "gained": "GaZn3"}, "from_its_site_at_the_start_and_the_end_Å": [0.5, 5.0], "an_O_ends_within_1_Å_of_where_it_was": false, "saddles_on_the_way": 7, "film's_change": {"furthest_move": "F by 4.51 Å", "move_over_0.5_Å": "1 F, 7 O, 2 In and 3 Zn", "bonds_broken": "2 In–O, 1 Ga–O and 6 Zn–O", "bonds_made": "4 In–O and 3 Zn–O"}, "saddle": {"its_unstable_mode_moves_most": "O", "its_anions": [{"atom": "F", "its_metals_(and_how_many_O_each_has)": "Zn at 2.09 Å (3 O), Zn at 2.14 Å (4 O), Ga at 2.27 Å (4 O)", "Bader_charge_e": -0.81}], "moving_O's_metals": "Zn at 1.83 Å (3 O), Zn at 1.91 Å (5 O), Zn at 2.03 Å (4 O)", "atoms_within_3.5_Å_of_the_moving_O_xyz": "O 0.00 0.00 0.00; Zn 1.11 1.17 0.88; Zn -0.43 0.25 -1.84; Zn -0.88 -1.83 -0.02; O -2.23 -1.01 -1.15; Zn -2.77 0.32 0.17; O -0.63 -1.98 1.91; Zn 2.80 -0.67 -0.88; O 2.89 1.00 0.06; F -2.03 2.09 1.02; O 1.23 1.78 -2.36; Zn 1.30 -2.27 1.98; O 2.29 -2.34 0.29; O -0.13 -3.16 -1.17; O -1.60 1.58 -2.61", "imaginary_wavenumber_cm⁻¹": 84}, "end": {"it_is": "a fluoride ion", "its_anions": [{"atom": "F", "its_metals_(and_how_many_O_each_has)": "Ga at 1.97 Å (4 O), Zn at 2.02 Å (4 O), Zn at 2.44 Å (4 O), Zn at 2.45 Å (4 O)", "Bader_charge_e": -0.81}]}, "end_over_the_start_eV": {"r²SCAN": 0.81, "HSE06": 0.87, "DD-PBE0": 0.88, "HISS": 0.82, "HSE06, relaxed": 0.87}, "barrier_eV": {"r²SCAN": 1.2, "HSE06": 1.28, "DD-PBE0": 1.3, "HISS": 1.32, "HSE06, relaxed": 1.28}, "barrier's_range_across_methods": {"eV": 0.12, "percent_of_their_mean": 9}, "zero-point_change_eV": 0.0, "rates": {"100 °C": {"prefactor_THz": 25.0, "log10_of_the_rate_per_second": {"r²SCAN": -2.8, "HSE06": -3.9, "DD-PBE0": -4.2, "HISS": -4.4, "HSE06, relaxed": -3.9}, "range_in_decades": 1.6}, "250 °C": {"prefactor_THz": 28.0, "log10_of_the_rate_per_second": {"r²SCAN": 1.9, "HSE06": 1.1, "DD-PBE0": 0.9, "HISS": 0.8, "HSE06, relaxed": 1.1}, "range_in_decades": 1.2}, "400 °C": {"prefactor_THz": 29.0, "log10_of_the_rate_per_second": {"r²SCAN": 4.5, "HSE06": 3.9, "DD-PBE0": 3.7, "HISS": 3.6, "HSE06, relaxed": 3.9}, "range_in_decades": 0.9}}, "notes": ["Much of the cell rearranges on the way, so its barrier and prefactor may depend strongly on the cell's size."]}], "barriers_of_the_other_hops_that_were_found,_in_r²SCAN_at_the_lower_cutoff_eV": [1.28, 1.51, 1.74, 2.05]}], "note_on_the_runs": "A run of rough relaxations has up to four, with the time of all and the steps of the longest.", "run_times": ["rough r²SCAN relaxations of a search, in our DFT code, 10 runs (154 atoms): 292 to 1,524 s each on 4 vCPUs (AMD EPYC, Intel Xeon).", "rough r²SCAN bands, with their saddles and descents, in our DFT code, 26 runs (154 atoms): 136 to 3,598 s each on 4 vCPUs (AMD EPYC, AMD EPYC 9755, Intel Xeon).", "r²SCAN saddle search and single point, in our DFT code (154 atoms): 513 s on 8 vCPUs (Intel Xeon).", "single points in HSE06, DD-PBE0, HISS, with the search for lower states, in our DFT code, 2 runs (154 atoms): 37 to 47 s each on one H100.", "HSE06 saddle search and single point, in our DFT code (154 atoms): 28 s on one H100.", "r²SCAN relaxation and single point, in our DFT code (154 atoms): 177 s on 8 vCPUs (AMD EPYC).", "HSE06 relaxation and single point, in our DFT code (154 atoms): 21 s on one H100.", "the whole cell's rough r²SCAN force constants, by finite differences, in our DFT code, 2 runs (154 atoms): 171 to 172 s each on one H100."]}